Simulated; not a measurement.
{"formula": "Eu(OH)At", "space_group": "Pnma", "property": "relaxed structure and formation energy", "method": {"name": "r²SCAN", "program": "our DFT code", "known_error": "On compounds other than oxides and halides in our tests, it missed measured formation enthalpies by 0.06 eV per atom and volumes by 1.6% on average."}, "notes": ["DFT took every step of the relaxation. No distortion of lower symmetry was looked for, except any that an order of spins or orbitals brings, so the crystal may be unstable against one.", "The values with spin–orbit coupling rest on a further run, with no atom moved and the spins started along c. All the others leave it out. In our tests on six compounds, our DFT code and VASP differed by 0.01 eV per atom on average in the coupling's effect on the formation energy.", "The hull is built from a list of measured and predicted phases of these elements, in the same method. Most of those were relaxed by a learned potential and then loosely by DFT, which in a few left the potential's cell as it was.", "The formation energy leaves out zero-point energy, which matters with so much hydrogen.", "Our list of phases has no other structure of this formula, so none was compared.", "Nearly all the compounds of At from which the hull is built are copies of like elements' compounds, so a missing competing phase is likelier than usual.", "r²SCAN can make the volume of a compound of divalent Eu 5% too small. Spin–orbit coupling, left out unless a result names it, is strong in At. In our r²SCAN tests it raised four astatides' formation energies by 0.2 eV per At atom, lowered KAtF₄'s by as much, and narrowed the astatides' gaps by up to 0.9 eV.", "Astatine has no stable isotope, so this crystal is radioactive.", "Its two gaps alone don't show whether spin–orbit coupling has inverted the bands.", "With spin–orbit coupling a gap in r²SCAN is usually too narrow, unless the bands are inverted, so it needn't be nearer the real one than the gap without.", "r²SCAN can choose the wrong magnetic order, or give one to a crystal that really has none."], "structure": {"cell": {"a": 7.865, "b": 4.252, "c": 10.94}, "sites": [["Eu", "4c", 0.1762, 0.25, 0.0765], ["O", "4c", 0.3718, 0.25, 0.4684], ["H", "4c", 0.2934, 0.25, 0.4004], ["At", "4c", 0.4731, 0.25, 0.8205]], "relaxed_in": "r²SCAN", "before_relaxation": {"source": "a guess, made by putting other elements into another crystal's structure, with its cell estimated from like compounds, by learned potentials and a fit to DFT's volumes", "space_group": "Pnma", "cell": {"a": 7.499, "b": 4.122, "c": 10.695}, "sites": [["Eu", "4c", 0.1779, 0.25, 0.0831], ["O", "4c", 0.3685, 0.25, 0.4685], ["H", "4c", 0.2831, 0.25, 0.4023], ["At", "4c", 0.471, 0.25, 0.8204]]}}, "values": {"formation_energy_eV_per_atom": -1.88, "energy_above_hull_meV_per_atom": 0, "band_gap_eV": 0.29, "gap_is_direct": false, "least_direct_gap_eV": 0.33, "density_g_per_cm3": 6.88, "volume_Å3_per_atom": 22.86, "magnetic_order": "ferromagnetic", "kind_of_order_is_decided_in_this_method": true, "net_moment_μB_per_formula_unit": 7.0, "formation_energy_with_spin_orbit_eV_per_atom": -1.821, "band_gap_with_spin_orbit_eV": 0.06, "dimensions_of_bonding": 3, "is_polar": false, "nearest_neighbours_Å": {"O–H": 0.97, "Eu–O": 2.44, "H–At": 3.11}, "neighbours": {"Eu": "3 O (1 at 2.44 and 2 at 2.46 Å) and 5 At (2 at 3.61, 1 at 3.65 and 2 at 3.66 Å) [EuO₃At₅ square antiprism]", "O": "1 H at 0.97 Å and 3 Eu (1 at 2.44 and 2 at 2.46 Å)", "H": "1 O at 0.97 Å", "At": "2 H at 3.11 Å (86° apart) and 5 Eu (2 at 3.61, 1 at 3.65 and 2 at 3.66 Å)"}, "shortest_distances_of_other_pairs_Å": {"Eu–Eu": 3.87}, "lowest_mixture_of_other_formulas": [{"formula": "EuAt2·H2O", "space_group": "Pnma", "share_of_atoms": 0.5, "formation_energy_eV_per_atom": -1.353, "structure_is_by_analogy": true}, {"formula": "Eu2O2At", "space_group": "C2/m", "share_of_atoms": 0.417, "formation_energy_eV_per_atom": -2.801, "structure_is_by_analogy": true}, {"formula": "H2", "share_of_atoms": 0.083}], "energy_above_that_mixture_meV_per_atom": -36}, "notes_on_the_results": {"notes": ["Through its 3 O, Eu shares edges with 2 Eu, and corners with 2 Eu (Eu–O–Eu 119°). That count leaves out At.", "The formation energy is relative to distorted bcc Eu (antiferromagnetic in r²SCAN), O₂ molecules, H₂ molecules and solid At₂ (a calculated form, as the solid has never been made).", "The relaxed crystal is itself among the listed phases, one built by analogy with a form of SrOHI.", "The band gap is indirect, from the zone-boundary point k = (0, 0.5, 0.5) to Γ. Both edges of the gap belong to the majority spin. The least direct gap within one spin lies at Γ. r²SCAN puts europium's filled 4f states too high, so the real gap may be much wider than r²SCAN's. Here k is in the reciprocal axes of the conventional cell."]}, "run_times": {"relaxation_and_ground_state": ["Our DFT code, r²SCAN single point, 9 runs (16 atoms, spin-polarised): from 66 s (36 k-points) to 5.9 min (48 k-points, light settings) on 4 vCPUs (Intel Xeon), summing to 26 min.", "Our DFT code, r²SCAN single point, 10 runs (spin-polarised): from 41 s (32 atoms, 24 k-points, light settings) to 2.1 min (16 atoms, 112 k-points) on 16 vCPUs, summing to 11 min.", "Our DFT code, r²SCAN relaxation (16 atoms, 60 k-points, spin-polarised, 19 steps): 4.4 min on 16 vCPUs (Intel Xeon).", "Our DFT code, r²SCAN single point with band energies, 3 runs (16 atoms, spin-polarised): from 39 s (36 k-points, bands at 15 k-points) to 1.8 min (112 k-points, bands at 20 k-points) on 16 vCPUs (Intel Xeon), summing to 4.1 min.", "Our DFT code, r²SCAN+SOC single point with band energies, 2 runs (16 atoms, 36 k-points): 5.9 min (bands at 15 k-points) and 14 min (with a search for the band edges over many further k-points) on 16 vCPUs (Intel Xeon).", "Together these used 12 vCPU-hours."]}}